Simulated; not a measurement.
{"material": "P4₂/mnm SnO₂(100) on P-3m1 SnSe₂(0001)", "family": "junctions of semiconductors and insulators", "design": {"substrate": "SnSe2", "film": "SnO2", "fit": 1}, "method": "One abrupt interface between two stoichiometric slabs in vacuum, at 0 K, with the film strained to the substrate. Indices are on the axes of each space group's standard setting. Each crystal was relaxed beforehand in r²SCAN+rVV10 in VASP. The learned potential PET-MAD ranked its faces and endings, and with D3 chose the arrangement, and but for magnetic metals and some other magnets set the film's thinning and inner displacements and each slab's far face, which DFT holds as they are. r²SCAN+rVV10 in our DFT code (PAW, 480 eV, dipole correction) relaxed up to 6 Å on each side of the interface, and the same atoms of each slab alone, for up to three pairs of endings. The values are those of the pair with the highest work of separation less the cost of its two cuts, which is the potential's less what the bare slabs gain in DFT. Band edges are those of the unstrained bulk crystals in HSE06, plus any spin–orbit shift from r²SCAN in VASP, lined up by the atoms' potentials in each slab's middle, and followed to the interface along any field there.", "check_against_measurements": {"summary": "The valence offsets were compared with published measurements on 103 pairs, whatever face was measured, and the conduction offsets on 40, many of them derived from measured gaps. They were 0.91 and 0.93 eV off (root mean square). Half of the valence offsets were within 0.38 eV, but 19 missed by over 1 eV, and the worst by 3.9 eV. Sorted afterwards, those with a face that is said to be made neutral by a partly filled plane, or with a warning of a field, did no better than predicting no change, and those with a gap of over 6 eV were about 1.2 eV off. The work and the dipole are unchecked. About a fifth of the library was added after this comparison: most of its magnets, ordered alloys and semimetals, every crystal of over 24 atoms, and those with Pr, Nd or a noble gas.", "properties": {"valence offset": {"bar": "missed, with a mean error in a change of 0.92 eV, against a bar of 0.35 and 1.76 for predicting no change", "least_change_taken_as_resolved": "0.95 eV"}, "conduction offset": {"bar": "missed, with a mean error in a change of 0.70 eV, against a bar of 0.35 and 1.42 for predicting no change", "least_change_taken_as_resolved": "0.95 eV"}}}, "warnings": ["Nothing tests how far the two crystals would react in time, or whether this interface could be grown. Other faces, endings or oxygen contents can give very different values."], "substrate": {"formula": "SnSe2", "space_group": "P-3m1", "lattice_lengths_A": [3.835, 3.835, 6.22], "face": "(0001)", "cells_in_the_ending": 1, "outer_planes_before_relaxing": "Se, Sn at 1.6 Å", "on_the_relaxed_bare_face": "each element's outermost atom lies at a depth of 0.0 Å for Se and 1.6 Å for Sn", "hse06_gap_eV": 1.27, "r2scan_rvv10_gap_without_spin_orbit_coupling_eV": 0.89, "spin_orbit_coupling_included": true, "bare_ionisation_energy_eV": 6.45, "bare_electron_affinity_eV": 5.19}, "film": {"formula": "SnO2", "space_group": "P4_2/mnm", "lattice_lengths_A": [4.752, 4.752, 3.205], "face": "(100)", "cells_in_the_ending": 1, "outer_planes_before_relaxing": "O, Sn at 0.9 Å, O at 1.8 Å, O at 2.4 Å", "on_the_relaxed_bare_face": "each element's outermost atom lies at a depth of 0.0 Å for O and 1.0 Å for Sn", "note": "The lattice lengths are the unstrained crystal's, and the bare levels the strained film's.", "hse06_gap_eV": 2.85, "r2scan_rvv10_gap_without_spin_orbit_coupling_eV": 1.75, "spin_orbit_coupling_included": true, "bare_ionisation_energy_eV": 9.15, "bare_electron_affinity_eV": 6.29}, "fit": "4 cells of SnO₂(100) on 5 of SnSe₂(0001), with [001] along [1-100], in 63.7 Å² and 156 atoms; the film is strained by +3.6% and +0.9% in the plane and −2.6% along its normal", "values": {"valence_offset_eV": -2.05, "conduction_offset_eV": -0.47, "work_of_separation_J_per_m2": 0.34, "shortest_distance_across_A": 2.98, "interface_dipole_eV": 0.64, "alignment": "staggered (type II), with the lower conduction edge in SnO₂ and the higher valence edge in SnSe₂"}, "standard_errors": {}, "definitions": {"valence_offset_eV": "The film's valence edge less the substrate's.", "conduction_offset_eV": "The film's conduction edge less the substrate's.", "work_of_separation_J_per_m2": "The energy to part the interface into two relaxed slabs, with the film still strained.", "shortest_distance_across_A": "The shortest distance between an atom of the substrate and one of the film.", "interface_dipole_eV": "How far joining raises the film's levels against the substrate's, from where a common vacuum level puts them."}, "search": ["the learned potential PET-MAD, with D3's dispersion, relaxed 32 placings, and has a work of separation of 0.30 J/m² for this one", "SnSe₂ ends, before relaxing and in one cell of its face, in Se, Sn at 1.6 Å", "SnO₂ ends, before relaxing and in one cell of its face, in O, Sn at 0.9 Å, O at 1.8 Å, O at 2.4 Å"], "other_endings": [], "bonding": "shortest distance across 2.98 Å (O–Se, the film's atom first); contacts within 1.17 times their covalent radii and 0.7 Å of both atoms' shortest: none", "structure": {"cell_A": [[0.0, 6.642, 0.0], [-9.586, -3.321, 0.0], [0.0, 0.0, 56.0]], "symbols": "Se Sn Se Se Sn Se Se Sn Se Se Sn Se Se Sn Se Se Sn Se Se Sn Se Se Sn Se Se Sn Se Se Sn Se Se Sn Se Se Sn Se Se Sn Se Se Sn Se Se Sn Se Se Sn Se Se Sn Se Se Sn Se Se Sn Se Se Sn Se O Sn O O Sn O O Sn O O Sn O O Sn O O Sn O O Sn O O Sn O O Sn O O Sn O O Sn O O Sn O O Sn O O Sn O O Sn O O Sn O O Sn O O Sn O O Sn O O Sn O O Sn O O Sn O O Sn O O Sn O O Sn O O Sn O O Sn O O Sn O O Sn O O Sn O O Sn O O Sn O", "substrate_atoms": 60, "positions_from_the_learned_potential_A": [[-5.74, 1.11, 6.77], [-7.66, 0.0, 8.33], [-7.66, 2.22, 9.91], [-5.75, 1.11, 12.94], [-7.67, -0.0, 14.52], [-7.67, 2.21, 16.09], [-5.75, 1.11, 19.16], [-7.67, -0.0, 20.74], [-7.67, 2.21, 22.31], [-5.76, 1.1, 25.32], [-7.68, -0.02, 26.9], [-7.69, 2.16, 28.47], [-1.91, 1.11, 6.77], [-3.83, 0.0, 8.33], [-3.83, 2.22, 9.91], [-1.92, 1.11, 12.94], [-3.83, -0.0, 14.52], [-3.83, 2.21, 16.09], [-1.92, 1.11, 19.16], [-3.83, -0.0, 20.74], [-3.83, 2.21, 22.31], [-1.91, 1.11, 25.34], [-3.84, -0.04, 26.86], [-3.84, 2.15, 28.49], [-3.83, 4.43, 6.77], [-5.74, 3.32, 8.33], [-5.75, -1.1, 9.91], [-3.83, 4.43, 12.94], [-5.75, 3.32, 14.52], [-5.75, -1.11, 16.09], [-3.83, 4.43, 19.16], [-5.75, 3.32, 20.74], [-5.75, -1.11, 22.31], [-3.83, 4.38, 25.31], [-5.74, 3.29, 26.92], [-5.73, -1.15, 28.42], [-7.66, -2.21, 6.77], [-9.58, -3.32, 8.33], [-9.58, -1.1, 9.91], [-7.67, -2.21, 12.94], [0.0, 0.0, 14.52], [0.0, 2.21, 16.09], [-7.67, -2.21, 19.16], [0.0, 0.0, 20.74], [0.0, 2.21, 22.31], [-7.67, -2.23, 25.34], [-9.58, 3.28, 26.9], [-9.56, -1.16, 28.47], [-9.58, 1.11, 6.77], [-1.91, 3.32, 8.33], [-1.91, 5.54, 9.91], [0.0, 4.43, 12.94], [-1.92, 3.32, 14.52], [-1.92, 5.53, 16.09], [0.0, 4.43, 19.16], [-1.92, 3.32, 20.74], [-1.92, 5.53, 22.31], [-0.01, 4.4, 25.33], [-1.92, 3.3, 26.93], [-1.94, 5.5, 28.43], [-8.71, 2.15, 49.23], [-8.14, 0.49, 48.23], [-7.05, 2.15, 47.35], [-9.53, 0.49, 46.76], [-0.88, 5.47, 45.87], [-6.58, 0.49, 44.97], [-8.97, 2.15, 44.47], [-8.07, 0.49, 43.56], [-7.17, 2.16, 42.64], [-9.57, 0.5, 42.17], [-0.88, 5.47, 41.25], [-6.57, 0.49, 40.33], [-8.97, 2.15, 39.86], [-8.07, 0.49, 38.94], [-7.17, 2.16, 38.02], [-9.57, 0.5, 37.54], [-0.88, 5.47, 36.62], [-6.57, 0.49, 35.7], [-8.98, 2.15, 35.21], [-8.07, 0.49, 34.32], [-7.14, 2.15, 33.41], [-9.44, 0.49, 32.82], [-0.94, 5.47, 31.97], [-6.3, 0.5, 30.94], [-3.92, 2.15, 49.23], [-3.34, 0.49, 48.23], [-2.25, 2.15, 47.35], [-4.73, 0.49, 46.76], [-5.67, 2.15, 45.87], [-1.79, 0.49, 44.97], [-4.18, 2.15, 44.47], [-3.28, 0.49, 43.56], [-2.38, 2.16, 42.64], [-4.77, 0.5, 42.17], [-5.67, 2.15, 41.25], [-1.78, 0.49, 40.33], [-4.18, 2.15, 39.86], [-3.28, 0.49, 38.94], [-2.38, 2.16, 38.02], [-4.77, 0.5, 37.54], [-5.67, 2.15, 36.62], [-1.78, 0.49, 35.7], [-4.19, 2.15, 35.21], [-3.27, 0.49, 34.32], [-2.34, 2.15, 33.41], [-4.65, 0.49, 32.83], [-5.73, 2.15, 31.97], [-1.51, 0.49, 30.94], [-8.71, -1.17, 49.23], [-8.14, 3.81, 48.23], [-7.05, -1.17, 47.35], [-9.53, -2.83, 46.76], [-0.88, 2.15, 45.87], [-6.58, 3.81, 44.97], [-8.97, -1.17, 44.47], [-8.07, 3.81, 43.56], [-7.17, -1.16, 42.64], [-9.57, -2.82, 42.17], [-0.88, 2.15, 41.25], [-6.57, 3.81, 40.33], [-8.97, -1.17, 39.86], [-8.07, 3.81, 38.94], [-7.17, -1.16, 38.02], [-9.57, -2.82, 37.54], [-0.88, 2.15, 36.62], [-6.57, 3.81, 35.7], [-8.98, -1.17, 35.2], [-8.06, 3.81, 34.32], [-7.14, -1.17, 33.4], [-9.44, -2.83, 32.83], [-0.93, 2.15, 31.97], [-6.3, 3.8, 30.94], [-3.92, -1.17, 49.23], [-3.34, 3.81, 48.23], [-2.25, 5.48, 47.35], [-4.73, 3.81, 46.76], [-5.67, -1.17, 45.87], [-1.79, 3.81, 44.97], [-4.18, -1.17, 44.47], [-3.28, 3.81, 43.56], [-2.38, 5.48, 42.64], [-4.77, 3.82, 42.17], [-5.67, -1.17, 41.25], [-1.78, 3.81, 40.33], [-4.18, -1.17, 39.86], [-3.28, 3.81, 38.94], [-2.38, 5.48, 38.02], [-4.77, 3.82, 37.54], [-5.67, -1.17, 36.62], [-1.78, 3.81, 35.7], [-4.19, -1.17, 35.21], [-3.27, 3.81, 34.32], [-2.35, 5.47, 33.41], [-4.65, 3.81, 32.83], [-5.73, -1.17, 31.97], [-1.51, 3.81, 30.94]], "relaxed_positions_A": [[-5.74, 1.11, 6.77], [-7.66, 0.0, 8.33], [-7.66, 2.22, 9.91], [-5.75, 1.11, 12.94], [-7.67, 0.0, 14.52], [-7.67, 2.21, 16.09], [-5.75, 1.11, 19.16], [-7.67, 0.0, 20.74], [-7.67, 2.21, 22.31], [-5.77, 1.1, 25.38], [-7.68, -0.02, 26.97], [-7.7, 2.17, 28.54], [-1.91, 1.11, 6.77], [-3.83, 0.0, 8.33], [-3.83, 2.22, 9.91], [-1.92, 1.11, 12.94], [-3.83, 0.0, 14.52], [-3.83, 2.21, 16.09], [-1.92, 1.11, 19.16], [-3.83, 0.0, 20.74], [-3.83, 2.21, 22.31], [-1.9, 1.11, 25.38], [-3.83, -0.03, 26.9], [-3.85, 2.15, 28.56], [-3.83, 4.43, 6.77], [-5.74, 3.32, 8.33], [-5.75, -1.1, 9.91], [-3.83, 4.43, 12.94], [-5.75, 3.32, 14.52], [-5.75, -1.11, 16.09], [-3.83, 4.43, 19.16], [-5.75, 3.32, 20.74], [-5.75, -1.11, 22.31], [-3.84, 4.37, 25.36], [-5.75, 3.29, 26.98], [-5.71, -1.14, 28.49], [-7.66, -2.21, 6.77], [-9.58, -3.32, 8.33], [-9.58, -1.1, 9.91], [-7.67, -2.21, 12.94], [0.0, 0.0, 14.52], [0.0, 2.21, 16.09], [-7.67, -2.21, 19.16], [0.0, 0.0, 20.74], [0.0, 2.21, 22.31], [-7.66, -2.23, 25.4], [-9.58, 3.28, 26.95], [-9.56, -1.15, 28.55], [-9.58, 1.11, 6.77], [-1.91, 3.32, 8.33], [-1.91, 5.54, 9.91], [0.0, 4.43, 12.94], [-1.92, 3.32, 14.52], [-1.92, 5.53, 16.09], [0.0, 4.43, 19.16], [-1.92, 3.32, 20.74], [-1.92, 5.53, 22.31], [-0.01, 4.39, 25.38], [-1.93, 3.3, 26.98], [-1.95, 5.5, 28.48], [-8.7, 2.15, 49.18], [-8.13, 0.49, 48.18], [-7.04, 2.16, 47.31], [-9.52, 0.49, 46.71], [-0.87, 5.47, 45.82], [-6.58, 0.49, 44.92], [-8.97, 2.15, 44.42], [-8.06, 0.49, 43.51], [-7.16, 2.16, 42.59], [-9.56, 0.5, 42.12], [-0.87, 5.47, 41.2], [-6.56, 0.49, 40.28], [-8.96, 2.15, 39.81], [-8.06, 0.49, 38.89], [-7.16, 2.16, 37.97], [-9.56, 0.5, 37.49], [-0.87, 5.47, 36.57], [-6.57, 0.49, 35.67], [-8.98, 2.15, 35.16], [-8.06, 0.49, 34.27], [-7.11, 2.16, 33.4], [-9.42, 0.5, 32.77], [-0.94, 5.48, 31.94], [-6.37, 0.51, 30.95], [-3.91, 2.15, 49.18], [-3.33, 0.49, 48.18], [-2.24, 2.16, 47.31], [-4.73, 0.49, 46.71], [-5.66, 2.15, 45.82], [-1.78, 0.49, 44.92], [-4.17, 2.15, 44.42], [-3.27, 0.49, 43.51], [-2.37, 2.16, 42.59], [-4.77, 0.5, 42.12], [-5.66, 2.15, 41.2], [-1.77, 0.49, 40.28], [-4.17, 2.15, 39.81], [-3.27, 0.49, 38.89], [-2.37, 2.16, 37.97], [-4.77, 0.5, 37.49], [-5.66, 2.15, 36.57], [-1.78, 0.49, 35.67], [-4.19, 2.15, 35.16], [-3.26, 0.5, 34.27], [-2.32, 2.15, 33.39], [-4.62, 0.49, 32.76], [-5.73, 2.15, 31.94], [-1.56, 0.49, 30.94], [-8.7, -1.17, 49.18], [-8.13, 3.82, 48.18], [-7.04, -1.17, 47.31], [-9.52, -2.83, 46.71], [-0.87, 2.15, 45.82], [-6.58, 3.82, 44.92], [-8.97, -1.17, 44.42], [-8.06, 3.81, 43.51], [-7.16, -1.16, 42.59], [-9.56, -2.82, 42.12], [-0.87, 2.15, 41.2], [-6.56, 3.81, 40.28], [-8.96, -1.17, 39.81], [-8.06, 3.81, 38.89], [-7.16, -1.16, 37.97], [-9.56, -2.82, 37.49], [-0.87, 2.15, 36.57], [-6.57, 3.81, 35.67], [-8.98, -1.17, 35.16], [-8.06, 3.81, 34.27], [-7.11, -1.17, 33.39], [-9.42, -2.83, 32.77], [-0.93, 2.16, 31.92], [-6.36, 3.8, 30.94], [-3.91, -1.17, 49.18], [-3.33, 3.82, 48.18], [-2.24, 5.48, 47.31], [-4.73, 3.82, 46.71], [-5.66, -1.17, 45.82], [-1.78, 3.82, 44.92], [-4.17, -1.17, 44.42], [-3.27, 3.81, 43.51], [-2.37, 5.48, 42.59], [-4.77, 3.82, 42.12], [-5.66, -1.17, 41.2], [-1.77, 3.81, 40.28], [-4.17, -1.17, 39.81], [-3.27, 3.81, 38.89], [-2.37, 5.48, 37.97], [-4.77, 3.82, 37.49], [-5.66, -1.17, 36.57], [-1.78, 3.81, 35.67], [-4.19, -1.17, 35.16], [-3.26, 3.81, 34.27], [-2.32, 5.48, 33.4], [-4.63, 3.82, 32.77], [-5.74, -1.17, 31.92], [-1.56, 3.82, 30.94]], "largest_force_eV_per_A": 0.041}, "run_times": ["structure search with the learned potential PET-MAD and D3 (156 atoms): 342 s on 16 vCPUs (Intel Xeon).", "r²SCAN+rVV10 potentials and edges of a bulk crystal in our DFT code, 2 runs (3 to 6 atoms): 5 to 6 s each on 16 vCPUs (Intel Xeon).", "HSE06 band edges of a bulk crystal in our DFT code, 2 runs (3 to 6 atoms): 5 to 6 s each on 16 vCPUs (AMD EPYC).", "r²SCAN+rVV10 relaxation of a slab in our DFT code, 3 runs (60 to 156 atoms): 63 to 807 s each on 16 vCPUs (AMD EPYC, Intel Xeon).", "r²SCAN+rVV10 single point of a slab in our DFT code, 3 runs (60 to 156 atoms): 51 to 248 s each on 16 vCPUs (AMD EPYC, Intel Xeon)."]}